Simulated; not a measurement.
{"property": "nucleation of a metal on a surface: a small cluster, flat against heaped", "metal": "Sn", "atoms": 4, "substrate": "bare RuAl(110)", "series": ["Sn clusters on bare RuAl(110), by the number of atoms", "Clusters of 4 atoms on bare RuAl(110), by the metal", "Clusters of 4 Sn atoms, by the substrate"], "slab": "The slab was cut from the bulk crystal, with 4 atomic layers. The lowest 2 are held at the bulk's places. Its cell has 64 atoms. In r²SCAN+rVV10 this slab is slightly lower with weak magnetic moments, which may be an artefact of the functional.", "method": "Plane-wave PAW DFT, with a dipole correction, a 3×3 k-mesh and 0.15 eV of Gaussian smearing, from which the energies are extrapolated to none. PBEsol (cutoff 420 eV) chose the structures. r²SCAN+rVV10 (450 eV) and RPBE (420 eV) relaxed those again wherever they give a value, with no wider search. All are on r²SCAN+rVV10's lattice. In the DFT code each final energy had a search for lower electronic states with collinear spins, which doesn't try every magnetic order. There is no spin–orbit, zero-point or thermal term, and no vibrations were calculated. The free atom is in each method's lowest state, which needn't be the real atom's.", "search": "The learned potentials PET-MAD-S v1.6.0 and PET-OMat-S v1.0.0 (with D3) and a third one relaxed 450 random, grown and altered starts, and any that split or came within 4.3 Å of its periodic image was dropped. PBEsol at 420 eV on a 2×2 k-mesh shifted off Γ began to relax 16 of their low structures, and went on with 5, of which 3 had the full settings. A potential also chose some of the relaxations' steps, but every structure here ends on DFT's own forces (at most 0.06 eV/Å, or 0.08 in the other relaxed methods).", "definitions": "A cluster is heaped if an atom sits on top of others, or stands over 1.2 Å above one and clearly further from the slab, so an upright one counts. Any other is called flat, and can be tilted, puckered or even three-dimensional. Either may be a saddle. One under which a bond of the slab has parted counts apart, as reacted. Reactions, alloying and defects weren't searched for. But for their difference, the energies are of the lower of flat and heaped, and a positive binding is a gain.", "known_errors": "This method missed our own marks against measurements. In r²SCAN+rVV10, dimers' binding on metals had a median error of 47% (0.09 eV; always guessing the measured median gives 34%), too strong in 6 of 14, with the right sign in 10 of 11 changes over 0.1 eV. Lone atoms' binding, nearly all on metals, had a median error of 26% (0.53 eV; always guessing the measured median gives 15%), too strong in 21 of 26, with the right sign in 48 of 62 changes over 0.1 eV. Whether the flat cluster of six is the lower gave the observed wetting in 50 of 59 pairs, and wrongly said 'wets' in 9 and 'does not wet' in 0, while guessing that metals alone are wetted gets 50. No nitride, silica or passivated face was among these. A search of twice the effort from another seed, on 25 random pairs of this sort, ended over 0.1 eV lower for 8 of 129 structures and as much higher for 1 (by at most 1.2 eV, or 11% of that one's binding against free atoms). It found 6 forms that the first hadn't, and missed 3. With a denser mesh (and a metal one layer thicker) or a wider sheet, the binding per atom of 12 clusters of four against free atoms moved by at most 0.09 eV (2%). Heaped less flat moved by at most 0.11 eV (10% of its mean size), but for one case whose new search missed the lowest heap, by 2.0 eV.", "doubts": ["Some of these results are doubtful; see the notes after them."], "energies_eV": {"heaped less flat, for the whole cluster (positive if flat is lower)": {"PBEsol": 1.44, "RPBE": 1.14}, "binding per atom, against lone adatoms": {"PBEsol": -0.02, "RPBE": -0.04}, "binding of the last atom, against a lone adatom": {"PBEsol": 0.17, "RPBE": 0.06}, "binding per atom, against free atoms": {"PBEsol": 4.74, "RPBE": 3.77}, "binding against two clusters, of 2 and 2 atoms": {"PBEsol": 0.18, "RPBE": 0.04}}, "agreement_on_the_sign": {"heaped less flat, for the whole cluster (positive if flat is lower)": "all 2 methods agree", "binding per atom, against lone adatoms": "too close to tell, as a value is within 0.04 eV of zero"}, "changes_of_form": ["In r²SCAN+rVV10 the flat cluster fell apart."], "structures_in_PBEsol": {"surface_cell_ang": [[11.91, 0.0], [-5.95, 8.42]], "flat": {"shape": "planar", "raised_atoms": 0, "distances_between_neighbours_ang": [3.22, 3.22, 3.57, 3.75], "each_atom's_nearest_in_the_slab_ang": ["Ru 2.61, Ru 2.70, Al 2.91", "Ru 2.60, Ru 2.69, Al 2.95", "Ru 2.60, Ru 2.69, Al 2.95", "Ru 2.61, Ru 2.70, Al 2.91"], "heights_over_the_clean_slab's_highest_atom_but_H_ang": [2.18, 2.17, 2.17, 2.17], "largest_move_of_a_slab_atom_but_H_ang": 0.12, "bader_charge_e": 0.88, "atoms'_Hirshfeld_moments_muB": [0.0, 0.0, 0.0, 0.0], "moment_of_the_cell_muB": 0.0, "work_function_eV": 4.5, "binding_within_the_cluster_lifted_off_and_frozen_eV": 6.43, "binding_of_that_frozen_cluster_to_the_slab_eV": 12.54, "distance_to_its_periodic_image_ang": 5.5, "atoms_from_its_middle_ang": ["Sn -1.61 1.78 0.00", "Sn 1.61 1.88 0.00", "Sn 1.61 -1.87 0.00", "Sn -1.61 -1.79 0.00"], "nearest_slab_atoms_ang": ["Ru 3.06 2.10 -2.15", "Ru 3.05 -2.11 -2.15", "Ru -3.05 -2.10 -2.15", "Ru -3.05 2.11 -2.15", "Ru 0.00 2.11 -2.14", "Ru 0.00 -2.10 -2.14", "Al -1.51 0.00 -2.30", "Al 1.52 0.00 -2.28", "Al 1.50 4.20 -2.16", "Al 1.50 -4.19 -2.16", "Al -1.50 -4.19 -2.16", "Al -1.49 4.19 -2.16"]}, "heaped": {"shape": "three-dimensional", "raised_atoms": 1, "distances_between_neighbours_ang": [2.91, 2.92, 2.92, 3.38, 3.39, 3.39], "each_atom's_nearest_in_the_slab_ang": ["Ru 2.56, Ru 2.72", "Ru 2.53", "Ru 4.43", "Ru 2.56, Ru 2.72"], "heights_over_the_clean_slab's_highest_atom_but_H_ang": [2.21, 2.29, 4.4, 2.21], "largest_move_of_a_slab_atom_but_H_ang": 0.12, "bader_charge_e": 0.49, "atoms'_Hirshfeld_moments_muB": [0.0, 0.0, 0.0, 0.0], "moment_of_the_cell_muB": 0.0, "work_function_eV": 4.18, "binding_within_the_cluster_lifted_off_and_frozen_eV": 8.46, "binding_of_that_frozen_cluster_to_the_slab_eV": 9.07, "distance_to_its_periodic_image_ang": 6.9, "atoms_from_its_middle_ang": ["Sn 1.70 -0.96 -0.57", "Sn 0.00 1.96 -0.49", "Sn 0.00 -0.04 1.62", "Sn -1.69 -0.96 -0.57"], "nearest_slab_atoms_ang": ["Ru 0.00 3.16 -2.72", "Ru 3.07 -1.06 -2.73", "Ru -3.06 -1.06 -2.73", "Ru 0.00 -1.04 -2.70", "Al -1.54 1.04 -2.85", "Al 1.54 1.04 -2.85", "Al -1.49 -3.16 -2.79", "Al 1.49 -3.16 -2.79"]}}, "lone_adatom": {"binding_against_the_free_atom_eV": {"PBEsol": 4.77, "r²SCAN+rVV10": 4.65, "RPBE": 3.81}, "in_PBEsol": {"each_atom's_nearest_in_the_slab_ang": ["Ru 2.60, Ru 2.60, Al 2.98, Al 2.98"], "heights_over_the_clean_slab's_highest_atom_but_H_ang": [2.09], "largest_move_of_a_slab_atom_but_H_ang": 0.1, "bader_charge_e": 0.27, "atoms'_Hirshfeld_moments_muB": [0.0], "moment_of_the_cell_muB": 0.0, "work_function_eV": 4.6}}, "free_atom's_unpaired_electrons": {"PBEsol": 2.0, "r²SCAN+rVV10": 2.0, "RPBE": 2.0}, "clean_slab_in_PBEsol": {"work_function_eV": 4.78}, "other_runs": "Those of the lone adatom, the clean slab and the other references are in this pair's record of two atoms, and each smaller cluster's in its own.", "notes_on_the_results": {"doubts": ["The program questioned the state or energy of the heaped cluster in r²SCAN+rVV10 (unconfirmed_state), the free atom in PBEsol (fractionally_occupied_shell) and the clean slab in r²SCAN+rVV10 (lower_energy_magnetic_state).", "The clean slab is magnetic in r²SCAN+rVV10, which may be an artefact, and the energies there include whatever of that magnetism the metal quenches."]}, "run_times": ["relaxations with a learned potential, and not DFT, 5 runs (68 atoms): 1 to 16 s each on one shared H100.", "search for a cluster's structures on the learned potential PET-MAD-S v1.6.0 (68 atoms): 196 s on 8 vCPUs (Intel Xeon).", "search for a cluster's structures on the learned potential PET-OMat-S v1.0.0 (68 atoms): 388 s on 8 vCPUs (AMD EPYC).", "PBEsol points of a first look at a cluster, in the DFT code, 3 runs (68 atoms): 9 to 10 s each on one H100.", "PBEsol points of a first look at a cluster (first steps chosen on PET-MAD-S v1.6.0, corrected to them), in the DFT code, 7 runs (68 atoms): 17 to 22 s each on one H100.", "PBEsol points of a first look at a cluster (first steps chosen on PET-OMat-S v1.0.0, corrected to them), in the DFT code, 6 runs (68 atoms): 14 to 23 s each on one H100.", "PBEsol points that relax a cluster (first steps chosen on PET-OMat-S v1.0.0, corrected to them), in the DFT code (68 atoms): 22 s on one H100.", "PBEsol points that relax a cluster, with the search for lower states, in the DFT code, 2 runs (68 atoms): 19 to 20 s each on one H100.", "PBEsol points that relax a cluster, with the search for lower states (first steps chosen on PET-OMat-S v1.0.0, corrected to them), in the DFT code (68 atoms): 24 s on one H100.", "r²SCAN+rVV10 points that relax a cluster, with the search for lower states, in the DFT code (68 atoms): 48 s on one H100.", "RPBE points that relax a cluster, with the search for lower states, in the DFT code (68 atoms): 20 s on one H100.", "PBEsol single points of a cluster lifted off its slab, with the search for lower states, in the DFT code, 2 runs (4 atoms): 9 to 10 s each on one H100.", "r²SCAN+rVV10 points that relax a cluster, with the search for lower states (first steps chosen on PET-OMat-S v1.0.0, corrected to them), in the DFT code (68 atoms): 53 s on one H100.", "RPBE points that relax a cluster, with the search for lower states (first steps chosen on PET-OMat-S v1.0.0, corrected to them), in the DFT code (68 atoms): 23 s on one H100."]}